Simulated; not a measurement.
{"property": "segregation of a dopant, solute or vacancy to a planar fault", "host": "InAs", "host_structure": "zinc-blende", "fault": "intrinsic stacking fault on (1 1 1)", "guest": "interstitial H, at a charge of +1", "series": ["Interstitials at the intrinsic stacking fault on (1 1 1) in zinc-blende InAs"], "definition": "A segregation energy is that of the cell with the guest at a site, less that with it at the reference, 12.2 Å from the fault's middle. A negative one means that the fault binds the guest. The cell has a uniform background of opposite charge, and no free carriers. The record is for this charge alone, which needn't be the stable one. The fault is polar: in r²SCAN an electron's potential energy steps by +0.029 eV across it, as the height rises towards the cation face. So a positive guest lies 0.029 eV higher anywhere below the fault, until free carriers screen the step. Its energies are shifted to count from the crystal on the other side, with the repeated cell's own field taken out. Every method takes r²SCAN's step, so they agree more than they otherwise would. ", "method": "r²SCAN in VASP 6.6.1, with plane waves and PAW, in a fixed periodic cell of 192 sites, in which the faults lie 28 Å apart and the guest 15.0 Å from its images. The learned potential PET-MAD, which knows no charge, relaxed 24 starts, in the empty spheres and bonds near the fault and far from it. r²SCAN relaxed every atom from 15 starts, among them the potential's lowest forms, shaken and without symmetry. It took the PAW files As, In and H, and our own optimiser moved the atoms. Any Bader charges are critic2's, on VASP's grid, and any moments are within the PAW spheres. The plane waves had a cutoff of 350 eV, with Gaussian smearing of 0.01 eV, and energies are taken to zero width. The k-mesh was 2×2×1, shifted off Γ. Each final structure was run with and without spin, unless it had closed shells and a gap of over 0.4 eV, and the lower state kept. HSE06 and PBEsol repeated the main sites as single points on r²SCAN's structures, at 350 and 350 eV. The structures were scaled by 0.999 for PBEsol, which brings the pure host to that functional's own volume. HSE06 began from r²SCAN's spin, at the one k-point (¼, ¼, ¼) and with a coarser grid for the orbitals, and its energies add r²SCAN's change from those to its own mesh and grid. There is no spin–orbit coupling, and no vibration or temperature. Neighbours are listed out to 3.24 Å, or to 1.22 times the nearest one's distance if that is more. The clean fault's and the perfect crystal's values are from smaller cells, with their own meshes and cutoffs. VASP's warning BRMIX is harmless where it comes from starting a charged cell with neutral atoms' densities.", "known_errors": "No segregation energy has been checked against a measurement. Wider or longer cells moved ten guests' energies by 0.003 eV (3%) on average, and at most by 0.019. A search with about three times the starts, and harder shakes, changed one of 32 cases drawn at random by over 0.01 eV: an interstitial H, by 0.08. None of those guests had a lone pair. Any checks and tests that are quoted were made in another program, our DFT code, on like cells. On 33 cases in semiconductors, the two programs' segregation energies differed on average by 0.005 eV (2%) in r²SCAN and 0.004 (2%) in HSE06, and at most by 0.04 of 1.5 eV.", "segregation_energy_on_the_lowest_site_found_in_the_fault's_own_layers_eV": {"r2SCAN": -0.038, "HSE06": -0.04, "PBEsol": -0.04}, "agreement": "The methods agree on the sign. They span 0.002, or 5% of their mean size.", "sites": [{"height_ang": -0.07, "segregation_energy_eV": {"r2SCAN": 0.011}, "r2SCAN": {"neighbours_ang": "1 As at 1.530, 1 In at 2.145", "bader_charge_e": -0.3, "gap_on_a_mesh_that_misses_the_band_edges_eV": 1.27}}, {"height_ang": -1.58, "segregation_energy_eV": {"r2SCAN": 0.005}, "r2SCAN": {"neighbours_ang": "1 As at 1.532, 1 In at 2.138", "bader_charge_e": -0.3, "gap_on_a_mesh_that_misses_the_band_edges_eV": 1.24}}, {"height_ang": 1.96, "segregation_energy_eV": {"r2SCAN": -0.038, "HSE06": -0.04, "PBEsol": -0.04}, "r2SCAN": {"neighbours_ang": "1 As at 1.532, 1 In at 2.173", "bader_charge_e": -0.3, "gap_on_a_mesh_that_misses_the_band_edges_eV": 1.27}}, {"height_ang": 2.4, "segregation_energy_eV": {"r2SCAN": 0.242}, "r2SCAN": {"neighbours_ang": "1 As at 1.527, 1 In at 2.769, 1 In at 2.829, 1 In at 2.858, 1 As at 3.082, 1 As at 3.107", "bader_charge_e": -0.2, "gap_on_a_mesh_that_misses_the_band_edges_eV": 1.2}}, {"height_ang": 3.46, "segregation_energy_eV": {"r2SCAN": 0.009}, "r2SCAN": {"neighbours_ang": "1 As at 1.529, 1 In at 2.144", "bader_charge_e": -0.3, "gap_on_a_mesh_that_misses_the_band_edges_eV": 1.27}}, {"height_ang": -5.13, "segregation_energy_eV": {"r2SCAN": 0.039}, "r2SCAN": {"neighbours_ang": "1 As at 1.530, 1 In at 2.132", "bader_charge_e": -0.3, "gap_on_a_mesh_that_misses_the_band_edges_eV": 1.2}}, {"height_ang": 5.5, "segregation_energy_eV": {"r2SCAN": -0.022}, "r2SCAN": {"neighbours_ang": "1 As at 1.531, 1 In at 2.172", "bader_charge_e": -0.3, "gap_on_a_mesh_that_misses_the_band_edges_eV": 1.27}}, {"height_ang": -12.19, "role": "the reference", "stands_at_eV": 0.028, "r2SCAN": {"neighbours_ang": "1 As at 1.531, 1 In at 2.138", "bader_charge_e": -0.3, "gap_on_a_mesh_that_misses_the_band_edges_eV": 1.18}}, {"height_ang": 13.11, "segregation_energy_eV": {"r2SCAN": 0.304}, "r2SCAN": {"neighbours_ang": "1 As at 1.526, 1 In at 2.755, 1 In at 2.772, 1 In at 2.792, 1 As at 3.081, 1 As at 3.104, 1 As at 3.124", "bader_charge_e": -0.2, "gap_on_a_mesh_that_misses_the_band_edges_eV": 1.13}}, {"height_ang": 14.06, "segregation_energy_eV": {"r2SCAN": 0.004}, "r2SCAN": {"neighbours_ang": "1 As at 1.530, 1 In at 2.139", "bader_charge_e": -0.3, "gap_on_a_mesh_that_misses_the_band_edges_eV": 1.19}}], "clean_fault_r2SCAN": {"energy_mJ_per_m2": 27.8, "expansion_along_the_normal_ang": 0.015, "volume_for_each_site_ang3": 28.82}, "perfect_crystal_r2SCAN": {"space_group": "F-43m (216)", "unstrained_cell_to_which_the_indices_refer": {"a_ang": 6.131, "b_ang": 6.131, "c_ang": 6.131, "alpha": 90.0, "beta": 90.0, "gamma": 90.0}, "bulk_modulus_at_fixed_shape_and_sites_GPa": 59, "unstrained_gap_on_its_own_denser_mesh_eV": 0.04}, "structures_r2SCAN": {"about": "The atoms are those nearest the guest, in Å from it, with z along the fault's normal.", "cell_ang": [[13.006, -7.509, 0.0], [0.0, 15.018, 0.0], [0.0, 0.0, 28.333]], "at_a_height_of_1.96_ang": ["H 0.000 0.000 0.000", "As 0.027 -0.005 1.531", "In 0.035 -0.007 -2.173", "In -2.239 -1.316 2.103", "In 0.029 2.614 2.098", "In 2.298 -1.316 2.092", "As -2.211 -1.301 -2.447", "As 0.031 2.584 -2.447", "As 2.277 -1.303 -2.448", "As -4.321 0.001 1.149", "As -2.153 3.758 1.148", "As -2.139 -3.777 1.149", "As 2.213 3.757 1.149", "As 2.198 -3.780 1.147", "As 4.382 0.002 1.148", "In -4.331 0.021 -1.509", "In -2.176 3.757 -1.510", "In -2.127 -3.799 -1.509", "In 2.237 3.757 -1.509", "In 2.187 -3.801 -1.511", "In 4.395 0.022 -1.510"], "at_the_reference": ["H 0.000 0.000 0.000", "As -0.019 -0.010 1.531", "In -0.025 -0.014 -2.138", "In 2.251 -1.324 2.084", "In -0.021 2.613 2.084", "In -2.294 -1.324 2.076", "As 2.211 1.276 -2.467", "As -0.024 -2.597 -2.466", "As -2.261 1.278 -2.466", "As 2.158 3.751 1.118", "As 4.326 -0.006 1.118", "As 2.146 -3.781 1.119", "As -2.202 3.750 1.119", "As -2.191 -3.782 1.117", "As -4.372 -0.005 1.117", "In 2.126 3.779 -1.534", "In 4.335 -0.048 -1.534", "In 2.186 -3.772 -1.534", "In -2.173 3.779 -1.534", "In -2.234 -3.773 -1.535", "In -4.384 -0.048 -1.535"]}, "run_times": ["r²SCAN relaxation of the perfect crystal, in VASP (2 atoms): 139 s on 16 vCPUs (AMD EPYC).", "r²SCAN relaxation of a fault, with single points of it and of the perfect crystal, in VASP, 2 runs (16 to 28 atoms): 176 to 426 s each on 32 vCPUs (AMD EPYC).", "a search of a guest's sites and forms on the learned potential PET-MAD (192 atoms): 273 s on 16 vCPUs (AMD EPYC).", "r²SCAN runs of the wide cell without a guest, in VASP, 2 runs (192 atoms): 663 to 2,440 s each on 32 vCPUs (AMD EPYC).", "r²SCAN relaxation and single point of a guest at one site, in VASP, 15 runs (193 atoms): 1,427 to 12,451 s each on 32 vCPUs (AMD EPYC, Intel Xeon).", "HSE06 single points on r²SCAN's structures, in VASP, 2 runs (193 atoms): 3,042 to 3,433 s each on 32 vCPUs (AMD EPYC).", "PBEsol search for the perfect crystal's volume, in VASP (2 atoms): 15 s on 16 vCPUs (AMD EPYC).", "PBEsol single points on r²SCAN's structures, in VASP, 2 runs (193 atoms): 314 to 443 s each on 32 vCPUs (AMD EPYC)."]}